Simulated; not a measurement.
{"formula": "YPd4Si", "space_group": "Cmmm", "property": "orbital make-up of the electronic states", "method": {"name": "r²SCAN, with Löwdin's projections of the states", "program": "our DFT code", "known_error": "In our tests on 61 crystals, our DFT code and VASP agreed within 0.05 eV on a centre and 1 point on a share nine times in ten, but another choice of orbitals often changes a share by 10 to 60% of itself, and typically moves a centre by 0.1 eV, or by 0.3 for an early metal's d and 0.7 for a metal's p."}, "notes": ["Our DFT code projects the states on free atoms' orbitals, made orthogonal by Löwdin's method, and our own script averages over energy, so counts and shares are approximate.", "A shell's centre is the mean energy of the middle 80% of its filled states, over all its element's atoms, and its marks are the means around their 10% and 90% points. Its count includes its share of the bonds, so a formally empty shell has one too.", "Energies are from the Fermi level, and states are counted down to −12 eV, or −17 for Y 4d and Si 3p. A shell may have gaps between its marks, so its centre is a mean and needn't be a level. Weight in a distant band can pull a mark far out, and the centre too.", "Densities of states are of both spins, and are converged to about 5%, except beside narrow peaks and in dips. Those at the Fermi level are averaged over about 0.1 eV, so beside a steep edge they take in its tail.", "The rest of the states lies in shells that aren't named, such as most elements' outer s, or in no orbital, as between the atoms. Most metals' empty p shells aren't projected on, so their neighbours' counts and shares take in part of that weight.", "The d shell of Y is wide enough to take in part of the neighbours' states, so its weight in the filled states and at the Fermi level can be too high."], "structure": {"cell": {"a": 5.511, "b": 8.414, "c": 4.378}, "sites": [["Y", "2a", 0, 0, 0], ["Pd", "4f", 0.25, 0.25, 0.5], ["Pd", "4i", 0, 0.342, 0], ["Si", "2c", 0.5, 0, 0.5]], "relaxed_in": "r²SCAN", "starting_structure": "a guess, made by putting other elements into another crystal's structure, and relaxing or resizing it with learned potentials"}, "values": {"filled_shells": {"Y 4d": {"electrons_per_atom": 1.8, "centre_eV": -2.99, "lower_mark_eV": -5.7, "upper_mark_eV": -0.5}, "Pd 4d": {"electrons_per_atom": 9.3, "centre_eV": -3.37, "lower_mark_eV": -5.3, "upper_mark_eV": -1.5}, "Si 3p": {"electrons_per_atom": 2.9, "centre_eV": -4.04, "lower_mark_eV": -6.2, "upper_mark_eV": -0.6}}, "states_at_the_fermi_level_per_eV_per_atom": 0.44, "mean_states_per_eV_per_atom_in_ranges_from_the_fermi_level": {"−1.5 to 0 eV": 0.53, "−0.3 to 0 eV": 0.39, "0 to 0.3 eV": 0.4, "0 to 1.5 eV": 0.48}, "shares_at_the_fermi_level_percent": {"Pd 4d": 38, "Si 3p": 22, "Y 4d": 18, "the rest": 23}, "states_at_the_fermi_level_per_eV_per_atom_of_its_element": {"Y 4d": 0.46, "Pd 4d": 0.25, "Si 3p": 0.57}}, "ground_state": {"method": "r²SCAN", "program": "our DFT code", "energy_above_hull_meV_per_atom": 91, "magnetic_order": "none"}, "notes_on_the_results": {"notes": ["Within 1.5 eV of the Fermi level the density of states, per eV and atom and averaged over about 0.1 eV, is highest (1.24) at the lower end of that range. Within 1.5 eV of the Fermi level it is lowest (0.33) at −0.50 eV."]}, "run_times": {"this_property": ["Our DFT code, r²SCAN single point with density of states (6 atoms, 8×8×8 k-mesh, 2,940-point k-mesh for the density of states): 15 s on 16 vCPUs (AMD EPYC)."]}}